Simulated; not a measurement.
{"material": "I4/mmm WSi₂(101) on Ia-3 Y₂O₃(110)", "family": "metals on semiconductors and insulators", "design": {"substrate": "Y2O3", "film": "WSi2", "fit": 1}, "method": "One abrupt interface between two stoichiometric slabs in vacuum, at 0 K, with the film strained to the substrate. Indices are on the axes of each space group's standard setting. Each crystal was relaxed beforehand in r²SCAN+rVV10 in VASP. The learned potential PET-MAD ranked its faces and endings, and with D3 chose the arrangement, and but for magnetic metals and some other magnets set the film's thinning and inner displacements and each slab's far face, which DFT holds as they are. r²SCAN+rVV10 in our DFT code (PAW, 480 eV, dipole correction) relaxed up to 6 Å on each side of the interface, and the same atoms of each slab alone, for up to three pairs of endings. The values are those of the pair with the highest work of separation less the cost of its two cuts, which is the potential's less what the bare slabs gain in DFT. Band edges are those of the unstrained bulk crystals in HSE06, plus any spin–orbit shift from r²SCAN in VASP, lined up by the atoms' potentials in each slab's middle, and followed to the interface along any field there.", "check_against_measurements": {"summary": "The barriers were compared with published measurements on 249 pairs, whatever face was measured and with a pair's two barriers related by its measured gap, and were 0.45 eV off for electrons and 0.53 for holes (root mean square), with the largest misses on wide gaps. Their differences between two substrates under one metal beat predicting none, though for electrons only narrowly without the gaps of over 5 eV, but those between two metals on one substrate didn't: they were 0.44 eV off against 0.38, though 70% of those measured at 0.2 eV or more had the right sign. The works were compared with those of 62 pairs, mostly from liquid drops on ceramics or glass and then raised by 28% (the median by which the solid metals' calculated surface energies exceed their liquids' measured surface tensions), and were 0.76 J/m² too high on average, most of all on nitrides, SiC and diamond, and their differences were worse than predicting none (1.04 against 0.54 J/m²). The dipole is unchecked. Where two metals' barriers were calculated to differ by 0.65 eV or more, the measured difference was typically a third of that, so a ranking of metals is the calculation's, and may not hold in real contacts. The 25 electron barriers that were calculated at 0.6 eV or less, with 1.5 eV or more for holes, were 0.5 eV too low on average. About a fifth of the library was added after this comparison: most of its magnets, ordered alloys and semimetals, every crystal of over 24 atoms, and those with Pr, Nd or a noble gas. Eleven electron barriers with those metals, seven of them Cr's, were then 0.77 eV off, or 0.43 without Cr on BN, which was 2.2 eV too low. Three more were stopped unfinished.", "properties": {"electron barrier": {"bar": "missed, with an error in a change of substrate of 0.63 eV, against a bar of 0.40 and 1.31 for predicting no change", "least_change_taken_as_resolved": "0.65 eV"}, "hole barrier": {"bar": "missed, with an error in a change of substrate of 0.80 eV, against a bar of 0.40 and 1.71 for predicting no change", "least_change_taken_as_resolved": "0.8 eV"}}, "failed": {"a barrier's change between two metals on one substrate": "an error of 0.44 eV, against a bar of 0.40 and 0.38 for predicting no change", "work of separation": "an error in a change of 1.04 J/m², against a bar of 0.45 and 0.54 for predicting no change"}}, "known_limit": "Against measurements of liquid metals on crystals with a gap, this method's works of separation did worse than predicting no change. They are those of ideal, clean faces, and can be many times the measured ones, above all on diamond, SiC and nitrides.", "warnings": ["Only those faces of Y₂O₃ that have small cells were tried, so it may have one of lower energy.", "Nothing tests how far the two crystals would react in time, or whether this interface could be grown. Other faces, endings or oxygen contents can give very different values."], "substrate": {"formula": "Y2O3", "space_group": "Ia-3", "lattice_lengths_A": [10.585, 10.585, 10.585], "face": "(110)", "cells_in_the_ending": 1, "outer_planes_before_relaxing": "Y₃O₃, YO₃ at 0.4 Å, YO₃ at 1.9 Å, Y₃O₂ at 2.2 Å", "on_the_relaxed_bare_face": "each element's outermost atom lies at a depth of 0.0 Å for O and 0.1 Å for Y", "hse06_gap_eV": 5.68, "r2scan_rvv10_gap_without_spin_orbit_coupling_eV": 4.61, "spin_orbit_coupling_included": true, "bare_ionisation_energy_eV": 5.92, "bare_electron_affinity_eV": 0.25}, "film": {"formula": "WSi2", "space_group": "I4/mmm", "lattice_lengths_A": [3.204, 3.204, 7.795], "face": "(101)", "cells_in_the_ending": 1, "outer_planes_before_relaxing": "Si, W at 1.0 Å, Si at 2.0 Å, Si at 3.0 Å", "on_the_relaxed_bare_face": "each element's outermost atom lies at a depth of 0.0 Å for Si and 1.0 Å for W", "note": "The lattice lengths are the unstrained crystal's, and the bare levels the strained film's.", "bare_work_function_eV": 5.15}, "fit": "6 cells of WSi₂(101) on 1 of Y₂O₃(110), with [11-1] along [1-1-1], in 79.2 Å² and 172 atoms; the film is strained by +2.5% and −4.6% in the plane and +0.9% along its normal", "values": {"electron_barrier_eV": 1.84, "hole_barrier_eV": 3.83, "work_of_separation_J_per_m2": 1.33, "shortest_distance_across_A": 1.72, "interface_dipole_eV": 3.06}, "standard_errors": {}, "definitions": {"electron_barrier_eV": "The substrate's conduction edge less the Fermi level.", "hole_barrier_eV": "The Fermi level less the substrate's valence edge.", "work_of_separation_J_per_m2": "The energy to part the interface into two relaxed slabs, with the film still strained.", "shortest_distance_across_A": "The shortest distance between an atom of the substrate and one of the film.", "interface_dipole_eV": "How far joining raises the film's levels against the substrate's, from where a common vacuum level puts them."}, "search": ["the learned potential PET-MAD, with D3's dispersion, relaxed 64 placings of 2 pairs of endings, and has a work of separation of 1.44 J/m² for this one", "Y₂O₃ ends, before relaxing and in one cell of its face, in Y₃O₃, YO₃ at 0.4 Å, YO₃ at 1.9 Å, Y₃O₂ at 2.2 Å", "WSi₂ ends, before relaxing and in one cell of its face, in Si, W at 1.0 Å, Si at 2.0 Å, Si at 3.0 Å"], "other_endings": ["in the same DFT with Y₂O₃ ending in YO₃, Y₃O₂ at 0.4 Å, O at 0.6 Å, Y₃O₃ at 2.1 Å, which ranks 0.17 J/m² behind: electron barrier 1.59 eV, hole barrier 4.09 eV, dipole +3.14 eV and work of separation 1.16 J/m², with a bare ionisation energy of 6.10 eV for Y₂O₃ and Si–O nearest across (its joined cell's furthest atom, of Si, moved 0.43 Å)"], "bonding": "shortest distance across 1.72 Å (Si–O, the film's atom first); contacts within 1.17 times their covalent radii and 0.7 Å of both atoms' shortest: Si–O 3.8 per nm² at 1.72–1.75 Å, Si–Y 3.8 per nm² at 2.72–3.37 Å, W–Y 3.8 per nm² at 3.30–3.64 Å", "structure": {"cell_A": [[9.167, 0.0, 0.0], [-3.056, 8.643, 0.0], [0.0, 0.0, 43.2]], "symbols": "O Y O O Y Y O O Y O Y O O O Y Y O O O Y O Y O O Y Y O O Y O Y O O O Y Y O O O Y O Y O O Y Y O O Y O Y O O O Y Y O O O Y O Y O O Y Y O O Y O Y O O O Y Y O O O Y O Y O O Y Y O O Y O Y O O O Y Y O O O Y Si W Si Si W Si Si W Si Si W Si Si W Si Si W Si Si W Si Si W Si Si W Si Si W Si Si W Si Si W Si Si W Si Si W Si Si W Si Si W Si Si W Si Si W Si Si W Si Si W Si Si W Si Si W Si Si W Si Si W Si", "substrate_atoms": 100, "positions_from_the_learned_potential_A": [[0.86, 4.26, 6.5], [4.31, 0.22, 6.69], [3.83, 2.34, 6.56], [6.65, 5.92, 6.72], [1.54, 2.23, 6.87], [4.61, 6.53, 6.9], [2.45, 6.98, 6.76], [-0.66, 1.96, 7.07], [-1.24, 4.17, 7.04], [2.27, 0.02, 7.11], [1.72, 5.35, 8.21], [5.25, 7.83, 8.44], [5.25, 0.82, 8.51], [4.04, 5.23, 8.49], [4.41, 3.0, 8.6], [-1.72, 7.27, 8.52], [6.6, 3.38, 8.74], [2.09, 3.11, 8.79], [-0.47, 5.4, 8.74], [7.48, 1.26, 8.85], [-0.73, 8.54, 10.16], [4.38, 6.63, 10.28], [2.06, 6.44, 10.23], [-0.46, 2.31, 10.42], [-1.51, 4.33, 10.5], [4.58, 0.0, 10.51], [6.59, 6.34, 10.56], [4.05, 2.21, 10.73], [1.74, 2.03, 10.73], [6.85, 0.08, 10.82], [-1.33, 7.42, 12.12], [6.58, 3.24, 12.2], [4.05, 5.59, 12.2], [-0.47, 5.26, 12.28], [1.73, 5.68, 12.36], [7.84, 1.36, 12.36], [2.06, 3.47, 12.44], [0.86, 7.84, 12.52], [0.86, 0.81, 12.52], [4.38, 3.38, 12.6], [3.92, 8.64, 13.91], [7.44, 4.46, 13.99], [-2.33, 6.71, 13.99], [3.78, 1.84, 14.15], [4.58, 6.48, 14.23], [1.53, 2.16, 14.23], [-0.73, 2.48, 14.31], [2.33, 6.25, 14.47], [1.73, 8.5, 14.47], [5.25, 4.33, 14.55], [7.84, 0.94, 15.86], [2.19, 3.52, 15.94], [-0.86, 5.12, 15.95], [0.99, 0.85, 16.02], [-1.73, 7.28, 16.1], [4.38, 2.96, 16.1], [0.47, 7.7, 16.18], [5.12, 7.38, 16.26], [5.64, 1.08, 16.27], [1.33, 5.54, 16.35], [5.38, 4.23, 17.65], [1.33, 2.3, 17.73], [8.17, 2.12, 17.74], [2.58, 6.62, 17.89], [4.58, 0.0, 17.97], [-1.53, 4.32, 17.97], [3.53, 2.02, 18.05], [-2.06, 6.52, 18.21], [4.78, 6.34, 18.22], [0.73, 4.41, 18.29], [4.74, 3.11, 19.61], [0.47, 7.55, 19.69], [1.0, 1.26, 19.72], [5.63, 0.95, 19.75], [7.82, 1.34, 19.8], [1.73, 5.68, 19.84], [5.16, 7.78, 19.9], [6.96, 3.56, 20.06], [3.89, 5.13, 19.95], [-1.71, 7.7, 20.09], [0.82, 4.4, 21.57], [4.38, 0.13, 21.46], [3.67, 2.36, 21.46], [-2.16, 6.17, 21.76], [1.5, 2.15, 21.71], [4.66, 6.44, 21.7], [2.41, 6.83, 21.77], [8.43, 2.01, 21.88], [-1.36, 4.16, 21.97], [2.18, 0.04, 22.12], [2.0, 5.31, 23.3], [5.38, 7.94, 23.12], [5.39, 0.95, 23.16], [4.1, 4.85, 23.04], [4.33, 2.81, 23.65], [-1.76, 7.42, 23.64], [6.63, 3.38, 23.87], [1.92, 3.04, 23.88], [0.09, 6.1, 24.23], [7.42, 1.11, 23.57], [-0.46, 5.7, 36.7], [1.88, 6.53, 35.7], [0.64, 4.47, 34.8], [-1.62, 5.29, 33.79], [0.72, 6.12, 32.77], [-0.52, 4.06, 31.8], [1.79, 4.87, 30.78], [-0.46, 5.7, 29.81], [1.86, 6.5, 28.78], [0.62, 4.45, 27.69], [1.95, 8.2, 26.94], [0.69, 6.21, 25.83], [4.12, 5.7, 36.7], [6.46, 6.53, 35.7], [5.22, 4.47, 34.8], [2.96, 5.29, 33.79], [5.3, 6.12, 32.77], [4.07, 4.06, 31.8], [6.38, 4.86, 30.8], [4.11, 5.69, 29.82], [6.45, 6.52, 28.85], [5.22, 4.44, 27.75], [-2.61, 8.15, 26.93], [5.28, 6.1, 25.89], [0.56, 2.82, 36.7], [2.9, 3.65, 35.7], [1.66, 1.59, 34.8], [-0.6, 2.41, 33.79], [1.73, 3.24, 32.77], [0.5, 1.18, 31.8], [2.8, 2.0, 30.79], [0.55, 2.82, 29.81], [2.87, 3.65, 28.76], [1.68, 1.58, 27.78], [2.94, 5.28, 26.82], [1.77, 3.08, 25.62], [5.14, 2.82, 36.7], [7.48, 3.65, 35.7], [6.24, 1.59, 34.8], [3.98, 2.41, 33.79], [6.32, 3.24, 32.77], [5.09, 1.18, 31.8], [7.39, 2.0, 30.79], [5.14, 2.83, 29.81], [7.49, 3.65, 28.77], [6.23, 1.66, 27.78], [-1.65, 5.36, 26.93], [6.56, 3.39, 25.63], [-1.48, 8.58, 36.7], [3.91, 0.77, 35.7], [-0.38, 7.35, 34.8], [-2.64, 8.17, 33.79], [2.75, 0.35, 32.77], [-1.53, 6.94, 31.8], [0.77, 7.75, 30.79], [-1.48, 8.58, 29.83], [3.91, 0.78, 28.83], [-0.37, 7.38, 27.83], [3.99, 2.39, 26.87], [2.8, 0.38, 25.87], [3.1, 8.58, 36.7], [8.5, 0.77, 35.7], [4.21, 7.35, 34.8], [1.95, 8.17, 33.79], [7.34, 0.35, 32.77], [3.05, 6.94, 31.8], [5.35, 7.75, 30.8], [3.1, 8.58, 29.83], [8.49, 0.76, 28.82], [4.19, 7.26, 27.86], [-0.58, 2.37, 26.88], [7.35, 0.26, 26.16]], "relaxed_positions_A": [[0.86, 4.26, 6.5], [4.31, 0.22, 6.69], [3.83, 2.34, 6.56], [6.65, 5.92, 6.72], [1.54, 2.23, 6.87], [4.61, 6.53, 6.9], [2.45, 6.98, 6.76], [-0.66, 1.96, 7.07], [-1.24, 4.17, 7.04], [2.27, 0.02, 7.11], [1.72, 5.35, 8.21], [5.25, 7.83, 8.44], [5.25, 0.82, 8.51], [4.04, 5.23, 8.49], [4.41, 3.0, 8.6], [-1.72, 7.27, 8.52], [6.6, 3.38, 8.74], [2.09, 3.11, 8.79], [-0.47, 5.4, 8.74], [7.48, 1.26, 8.85], [-0.73, 8.54, 10.16], [4.38, 6.63, 10.28], [2.06, 6.44, 10.23], [-0.46, 2.31, 10.42], [-1.51, 4.33, 10.5], [4.58, 0.0, 10.51], [6.59, 6.34, 10.56], [4.05, 2.21, 10.73], [1.74, 2.03, 10.73], [6.85, 0.08, 10.82], [-1.33, 7.42, 12.12], [6.58, 3.24, 12.2], [4.05, 5.59, 12.2], [-0.47, 5.26, 12.28], [1.73, 5.68, 12.36], [7.84, 1.36, 12.36], [2.06, 3.47, 12.44], [0.86, 7.84, 12.52], [0.86, 0.81, 12.52], [4.38, 3.38, 12.6], [3.92, 8.64, 13.91], [7.44, 4.46, 13.99], [-2.33, 6.71, 13.99], [3.78, 1.84, 14.15], [4.58, 6.48, 14.23], [1.53, 2.16, 14.23], [-0.73, 2.48, 14.31], [2.33, 6.25, 14.47], [1.73, 8.5, 14.47], [5.25, 4.33, 14.55], [7.84, 0.94, 15.86], [2.19, 3.52, 15.94], [-0.86, 5.12, 15.95], [0.99, 0.85, 16.02], [-1.73, 7.28, 16.1], [4.38, 2.96, 16.1], [0.47, 7.7, 16.18], [5.12, 7.38, 16.26], [5.64, 1.08, 16.27], [1.33, 5.54, 16.35], [5.38, 4.23, 17.65], [1.33, 2.3, 17.73], [8.17, 2.12, 17.74], [2.58, 6.62, 17.89], [4.58, 0.0, 17.97], [-1.53, 4.32, 17.97], [3.53, 2.02, 18.05], [-2.06, 6.52, 18.21], [4.78, 6.34, 18.22], [0.73, 4.41, 18.29], [4.75, 3.11, 19.62], [0.46, 7.55, 19.67], [1.0, 1.28, 19.72], [5.64, 0.95, 19.73], [7.82, 1.35, 19.82], [1.74, 5.69, 19.85], [5.17, 7.79, 19.88], [6.97, 3.56, 20.05], [3.9, 5.14, 19.93], [-1.71, 7.71, 20.1], [0.83, 4.41, 21.55], [4.38, 0.14, 21.44], [3.66, 2.36, 21.42], [-2.16, 6.16, 21.74], [1.5, 2.17, 21.73], [4.66, 6.46, 21.69], [2.42, 6.85, 21.74], [8.43, 2.02, 21.89], [-1.35, 4.16, 21.99], [2.18, 0.04, 22.11], [2.01, 5.33, 23.3], [5.4, 7.94, 23.11], [5.41, 0.98, 23.09], [4.08, 4.84, 22.96], [4.34, 2.83, 23.63], [-1.75, 7.4, 23.62], [6.62, 3.37, 23.88], [1.93, 3.07, 23.87], [0.09, 6.08, 24.24], [7.42, 1.11, 23.59], [-0.47, 5.68, 36.75], [1.87, 6.51, 35.75], [0.64, 4.45, 34.86], [-1.62, 5.27, 33.84], [0.71, 6.1, 32.82], [-0.52, 4.04, 31.85], [1.8, 4.85, 30.82], [-0.46, 5.67, 29.86], [1.85, 6.47, 28.83], [0.6, 4.43, 27.69], [1.97, 8.15, 26.95], [0.7, 6.16, 25.84], [4.12, 5.68, 36.75], [6.46, 6.51, 35.75], [5.22, 4.45, 34.86], [2.96, 5.27, 33.84], [5.3, 6.1, 32.82], [4.06, 4.04, 31.85], [6.39, 4.85, 30.83], [4.11, 5.67, 29.86], [6.44, 6.48, 28.88], [5.19, 4.43, 27.74], [-2.62, 8.14, 26.96], [5.31, 6.09, 25.9], [0.55, 2.8, 36.75], [2.89, 3.63, 35.75], [1.66, 1.57, 34.86], [-0.6, 2.39, 33.84], [1.73, 3.21, 32.82], [0.5, 1.16, 31.85], [2.81, 1.98, 30.82], [0.55, 2.8, 29.85], [2.86, 3.62, 28.81], [1.65, 1.58, 27.75], [2.92, 5.26, 26.83], [1.79, 3.13, 25.61], [5.14, 2.8, 36.75], [7.48, 3.63, 35.75], [6.24, 1.57, 34.86], [3.98, 2.39, 33.84], [6.31, 3.21, 32.82], [5.08, 1.16, 31.85], [7.39, 1.98, 30.83], [5.13, 2.8, 29.85], [7.46, 3.61, 28.83], [6.2, 1.64, 27.76], [-1.67, 5.32, 26.96], [6.55, 3.35, 25.63], [-1.48, 8.56, 36.75], [3.91, 0.75, 35.75], [-0.38, 7.33, 34.86], [-2.64, 8.15, 33.84], [2.75, 0.33, 32.82], [-1.54, 6.92, 31.85], [0.77, 7.74, 30.82], [-1.49, 8.56, 29.85], [3.89, 0.76, 28.84], [-0.39, 7.34, 27.8], [3.97, 2.4, 26.88], [2.81, 0.37, 25.89], [3.1, 8.56, 36.75], [8.49, 0.75, 35.75], [4.2, 7.33, 34.86], [1.94, 8.15, 33.84], [7.33, 0.33, 32.82], [3.05, 6.92, 31.85], [5.36, 7.74, 30.84], [3.09, 8.56, 29.86], [8.46, 0.76, 28.87], [4.19, 7.24, 27.86], [-0.59, 2.36, 26.89], [7.35, 0.25, 26.17]], "largest_force_eV_per_A": 0.033}, "run_times": ["structure search with the learned potential PET-MAD and D3 (172 atoms): 367 s on 16 vCPUs (AMD EPYC).", "r²SCAN+rVV10 potentials and edges of a bulk crystal in our DFT code (40 atoms): 9 s on 16 vCPUs (AMD EPYC).", "HSE06 band edges of a bulk crystal in our DFT code (40 atoms): 12 s on 60 vCPUs (AMD EPYC).", "r²SCAN+rVV10 relaxation of a slab in our DFT code, 5 runs (72 to 172 atoms): 45 to 563 s each on 16 vCPUs (AMD EPYC, Intel Xeon).", "r²SCAN+rVV10 single point of a slab in our DFT code, 5 runs (72 to 172 atoms): 116 to 579 s each on 16 vCPUs (AMD EPYC, Intel Xeon)."]}